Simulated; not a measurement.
{"property": "local vibrational modes of a defect", "host": "silicon", "formula": "Si", "defect": "Ge on a site of Si paired with an interstitial C", "symbol": "Ge_Si–C_i", "charge": "-1", "space_group_of_the_host": "Fd-3m", "series": ["Local modes of an interstitial C paired with another defect, in silicon", "Local modes of Ge_Si–C_i in silicon, by charge", "Local modes of Ge_Si–C_i(-1) across hosts"], "method": "Every value is calculated by DFT, and not measured, in the plane-wave PAW program VASP 6.6.1, and is in the meta-GGA r²SCAN unless it's under another method's name. The cell has 216 sites, on the lattice of r²SCAN in our DFT code, with one mean-value k-point, a cutoff of 500 eV and the PAW files C_GW_new, Ge_d and Si. Its charge has a uniform background, and its forces no correction for that. Each run began with a rough one in PBEsol, from neutral atoms, whose mismatch in charge can set off a BRMIX warning there. The form and spin that it starts from were the lowest at this charge in HSE06, in a search of many sites, shapes and spins in our DFT code, on an earlier build, in which this charge is stable for some Fermi levels. That leaves out states whose carrier spreads into the host's bands. Such a search misses a lower form in about 4% of cases. r²SCAN relaxed that start, and moved the light atom (C#1) by ±0.02 Å along three axes. The other force constants began as the perfect supercell's in r²SCAN, with guessed springs for new bonds. Those that a local mode needs were then calculated, by further moves along it, until at least 95% of it lay along calculated moves. That analysis is by our own code. To compare methods, r²SCAN, the screened hybrid HSE06 and the GGAs PBEsol and RPBE were each set to relax the defect in a cell of 64 sites with one k-point, and to move it there along the highest of those modes, up to three (only the highest of a degenerate set), allowing for a small change in their shape. All keep that one lattice. Each method's own would change its values. There is no dispersion term, spin–orbit coupling, temperature or zero-point expansion of the lattice.", "lab_check": "For modes of heavier atoms, r²SCAN passed a check against 45 measured lines in semiconductors, with none in an oxide. It found no mode for one. Its harmonic values of the rest were 2.0% off on average and 9% at worst, and its changes between defects in one host were 8% off, with the right sign in 269 of the 270 that were over 3%. HSE06 was about 2% off, and PBEsol and RPBE 3 to 4% too low. Over both H and heavier atoms, 45 isotope shifts were 4.6% off. Most of the measured lines were read in abstracts, reviews and tables, and no mode in a gap of the host's bands was among them.", "known_error": "In four defects in silicon, a 2×2×2 k-mesh changed the local modes in this cell by at most 1.3%. But it changed the two of H beside Pt by 6% and 25%, and H beside Ag didn't converge on it, so a defect with a deep level and a soft bond can be much further off. Harder PAW files at 950 eV changed 115 defects' modes by 0.5% on average and 7% at most. Moving every atom changed three defects' by at most 0.2%. A mode near a band's edge can count as local in one cell and not in another, and one can be missed if it's weakly localised, above all in a gap, or if it lies mostly on a displaced neighbour. Under 1,000 cm⁻¹ HSE06's values, which come from its forces, are now and then rough. ", "definitions": "A local mode here lies outside the perfect crystal's phonon bands (over 1% above their top, or in a gap and 2.5% clear of them), and has at least 30% of its kinetic energy on the light atoms and their neighbours. The defect's other atoms may have modes of their own, which are given apart, and only where they were calculated and lie over 2% above the bands. The point group is that of the atoms within about 3 Å of the defect, to 0.05 Å. Modes that it makes degenerate are given as one, at their mean, since the cell's shape and its k-points can split them, and can lower the point group too. Wavenumbers are harmonic unless they're called anharmonic, and are for each element's commonest isotope. Whether a mode shows in infrared absorption or Raman scattering isn't calculated. A light atom's force constants and own wavenumbers are with every other atom held, along its three principal axes, and aren't lines of a spectrum. Its quartiles are those of the wavenumbers among which its kinetic energy along that axis is shared once all atoms move. Inside the host's bands these are rough, since they rest mostly on the perfect crystal's force constants, and are no sharp lines. A small v is a vacancy.", "notes": ["In the search this charge was stable over less than 0.15 eV of Fermi levels in HSE06, so it may not occur in equilibrium."], "structure_in_r²SCAN": {"shape": "One C lies between the sites, with 3 Si at 1.76 to 1.80 Å. One Ge lies on a 4-fold site of Si, with 4 Si at 2.41 to 2.47 Å. Those two atoms are 3.78 Å apart.", "point_group": "Cs", "atoms_Å": {"C#1": "0.000 0.000 0.000", "Si#2": "-0.193 0.200 1.742", "Si#3": "1.216 -1.206 -0.529", "Si#4": "-1.209 1.221 -0.543", "Ge#5": "2.575 -2.569 1.022"}, "largest_force_left_eV/Å": 0.009}, "electrons_in_r²SCAN": {"net_spin_μB": 1, "moments_in_the_atoms'_spheres_μB": {"Si#2": 0.16}, "least_gap_within_one_spin_at_the_k_point_eV": 0.48, "energies_of_other_net_spins_above_it_unrelaxed_with_64_sites_and_one_k_point_eV": {"3 μB": 0.68}}, "top_of_the_host's_phonon_bands_in_r²SCAN": "519 cm⁻¹, from the force constants of a perfect cell of 216 sites.", "local_modes": [{"r²SCAN_wavenumber_cm⁻¹": 999, "degeneracy": 1, "lies": "92% above the host's phonon bands", "shares_of_its_kinetic_energy": {"C#1": 0.82, "Si#3": 0.09, "Si#4": 0.05, "Si#2": 0.04}, "moves_for_a_longest_of_1": {"C#1": "-0.66 0.66 0.37", "Si#2": "0.01 -0.01 -0.14", "Si#3": "0.15 -0.14 -0.06", "Si#4": "0.11 -0.11 0.05"}, "changes_of_bonds_with_those_moves": {"C#1–Si#2": -0.65, "C#1–Si#3": 1.21, "C#1–Si#4": -0.94}, "direction_of_C#1's_move": "14° from a ⟨111⟩ direction", "isotopes_in_r²SCAN": [{"change": "¹³C in place of ¹²C at C#1", "wavenumber_cm⁻¹": 967, "shift_cm⁻¹": -32.0}], "by_method_with_64_sites_and_one_k_point_cm⁻¹": {"r²SCAN": 1018, "HSE06": 1025, "PBEsol": 1000, "RPBE": 1002}, "methods'_range_as_%_of_their_mean": 2.4}, {"r²SCAN_wavenumber_cm⁻¹": 866, "degeneracy": 1, "lies": "67% above the host's phonon bands", "shares_of_its_kinetic_energy": {"C#1": 0.74, "Si#2": 0.2, "Si#4": 0.05}, "moves_for_a_longest_of_1": {"C#1": "-0.27 0.28 -0.92", "Si#2": "-0.03 0.03 0.34", "Si#4": "0.11 -0.12 0.06"}, "changes_of_bonds_with_those_moves": {"C#1–Si#2": 1.19, "C#1–Si#3": 0.15, "C#1–Si#4": -0.82}, "direction_of_C#1's_move": "23° from a ⟨100⟩ direction", "isotopes_in_r²SCAN": [{"change": "¹³C in place of ¹²C at C#1", "wavenumber_cm⁻¹": 841, "shift_cm⁻¹": -25.1}, {"change": "³⁰Si in place of ²⁸Si at Si#2", "wavenumber_cm⁻¹": 860, "shift_cm⁻¹": -5.8}], "by_method_with_64_sites_and_one_k_point_cm⁻¹": {"r²SCAN": 857, "HSE06": 872, "PBEsol": 823, "RPBE": 825}, "methods'_range_as_%_of_their_mean": 5.9}], "light_atoms_in_r²SCAN": [{"atom": "C#1", "neighbours_Å": {"Si#2": 1.764, "Si#3": 1.792, "Si#4": 1.802}, "principal_axes": [{"axis": "-0.67 0.67 0.32", "force_constant_eV/Å²": 36.5, "own_wavenumber_cm⁻¹": 910, "quartiles_cm⁻¹": [1000, 1000, 1000]}, {"axis": "-0.22 0.23 -0.95", "force_constant_eV/Å²": 25.3, "own_wavenumber_cm⁻¹": 757, "quartiles_cm⁻¹": [480, 870, 870]}, {"axis": "0.71 0.71 0.01", "force_constant_eV/Å²": 1.95, "own_wavenumber_cm⁻¹": 210, "quartiles_cm⁻¹": [130, 210, 240]}]}], "bonds_by_method_with_64_sites_and_one_k_point_Å": {"mean from C#1 to Si#2, Si#3 and Si#4": {"r²SCAN": 1.782, "HSE06": 1.78, "PBEsol": 1.791, "RPBE": 1.793}}, "host_crystal": {"primitive_cell_Å": ["0.0000 2.7221 -2.7221", "-2.7221 -2.7221 0.0000", "0.0000 2.7221 2.7221"], "supercell_matrices": {"216 sites": [[-3, -6, -3], [-3, 0, 3], [-3, 0, -3]], "64 sites": [[-2, -4, -2], [-2, 0, 2], [-2, 0, -2]]}}, "run_times": ["r²SCAN relaxation, force constants and local modes, in VASP, in the main cell (217 atoms): 6,430 s on 32 vCPUs (AMD EPYC).", "r²SCAN relaxation and displacements, in VASP, in the small cell (65 atoms): 560 s on 16 vCPUs (AMD EPYC).", "HSE06 relaxation and displacements, in VASP, in the small cell (65 atoms): 908 s on 32 vCPUs (AMD EPYC).", "PBEsol relaxation and displacements, in VASP, in the small cell (65 atoms): 362 s on 16 vCPUs (AMD EPYC).", "RPBE relaxation and displacements, in VASP, in the small cell (65 atoms): 281 s on 16 vCPUs (AMD EPYC).", "r²SCAN single point at another spin, in VASP, in the small cell (65 atoms): 65 s on 16 vCPUs (Intel Xeon)."]}